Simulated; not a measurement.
{"subject": "Segregation of Cl to the Σ5 (310)[001] symmetric tilt boundary of Rh (fcc)", "series": ["Guests at the Σ5 (310)[001] symmetric tilt boundary of Rh (fcc), in which the guest changes", "Cl at the grain boundaries of Rh (fcc), in which the boundary changes", "Cl at the Σ5 (310)[001] symmetric tilt boundary of fcc metals, in which the host changes"], "method": "Plane-wave PAW r²SCAN, at a cutoff of 450 eV, with no spin–orbit coupling, zero-point energy or entropy. The periodic cell has 152 sites and one guest for every 0.91 nm² of the boundary, 9.7 Å from its images. Its size is fixed, and its second boundary, whose atoms are held, is 11.8 Å away. The learned potential PET-MAD proposed forms at the boundary from 53 starts. r²SCAN relaxed 7 of those forms, mostly the likeliest to be lowest. The perfect crystal, in a cell of 108 sites, was searched likewise. The starts had the guest both on sites and in holes, and an atom that it replaces goes to the perfect crystal. A guest beside a vacancy wasn't tried, and a large one may lie lower there. Relaxations ran to 0.015 eV/Å, looser than the program's default, on 4 k-points with a Gaussian smearing of 0.25 eV. Each energy is a single point on 28 k-points, at a smearing of 0.15 eV, with a search for lower electronic states, extrapolated to no smearing. In those the program solves a few k-points and interpolates to the rest, which isn't its default, and the search's trials take a coarser mesh. The other cells' meshes are about as dense. The other methods are such single points on r²SCAN's lowest structures, scaled to their own volume of Rh: PBEsol (390 eV, lengths × 0.9943) and RPBE (390 eV, lengths × 1.0142). Neighbours are an element's atoms up to 1.25 times as far as its nearest. A segregation energy is a form's energy less that of the guest's lowest form in the perfect crystal, so a negative one means that the boundary binds it. Whether the guest would dissolve or precipitate isn't tested.", "known_errors": "In our tests on 14 cases in metals, twice the area moved the lowest segregation energy by 0.04 eV on average (6% of the mean size, and at most 0.20 eV), and the change in the work of separation by 0.05 eV on average (5% of the mean size, and at most 0.39 eV). Harder searches on other potentials found a form over 0.05 eV lower, in the bulk or at the boundary, in none of 40 random cases, and on the faces in 1 of 40.", "lab_check": "This sort missed its lab check, of segregation energies in metals. Differences between guests' enthalpies in one metal were off by 0.43 eV, or 139% of their measured size. The median of three of our higher-energy boundaries stood for a polycrystal. Ours is the lowest site's energy at 0 K, while a measurement is made hot, and averages over many sites.", "clean_boundary": {"method": "r²SCAN", "crystal": "fcc", "sigma": 5, "disorientation_deg": 36.87, "energy_J_m2": 1.458, "excess_volume_A": 0.35, "work_of_separation_J_m2": 4.14, "roomiest_hole_radius_A": 2.08, "roomiest_hole_radius_in_the_bulk_A": 1.9, "repeat_in_coincidence_cells": 1, "found_by": "A search of 3,467 trials on interatomic potentials, ranked by the learned PET-MAD, varied the grains' slide, the boundary's number of atoms and its repeat, at the crystal's composition. r²SCAN relaxed the lowest candidates, and this is the lowest of those that ended soundly, or the simplest that ties with it."}, "in_the_perfect_crystal": [{"form": "in place of Rh", "r²SCAN": {"site_without_the_guest": {"neighbours": "12 Rh at a mean 2.69 Å", "Voronoi_volume_A3": 13.7}, "guest_off_that_site_A": 0.48, "guest_to_neighbours_A": {"Rh": [2.37, 2.37, 2.41, 2.74, 2.74, 2.78, 2.78, 2.82, 2.82]}, "guest_Voronoi_volume_A3": 14.3, "largest_move_of_the_host_A": 0.08, "guest_Bader_charge_e": -0.4}}], "at_the_boundary": [{"form": "in place of Rh, 0.4 Å from the plane", "such_places_per_nm2": 8.76, "r²SCAN": {"site_without_the_guest": {"neighbours": "9 Rh at a mean 2.63 Å", "Voronoi_volume_A3": 14.4}, "guest_off_that_site_A": 0.61, "guest_to_neighbours_A": {"Rh": [2.33, 2.37, 2.45, 2.46, 2.79, 2.88]}, "guest_Voronoi_volume_A3": 15.5, "largest_move_of_the_host_A": 0.15, "guest_Bader_charge_e": -0.45, "segregation_energy_eV": -1.62}}, {"form": "in place of Rh, 1.5 Å from the plane", "such_places_per_nm2": 8.76, "r²SCAN": {"site_without_the_guest": {"neighbours": "10 Rh at a mean 2.64 Å", "Voronoi_volume_A3": 14.3}, "guest_off_that_site_A": 1.24, "guest_to_neighbours_A": {"Rh": [2.28, 2.31, 2.33, 2.34]}, "guest_Voronoi_volume_A3": 15.8, "largest_move_of_the_host_A": 1.07, "guest_Bader_charge_e": -0.42, "segregation_energy_eV": -1.44}}, {"form": "in place of Rh, 1.0 Å from the plane (the roomiest site)", "such_places_per_nm2": 8.76, "r²SCAN": {"site_without_the_guest": {"neighbours": "11 Rh at a mean 2.78 Å", "Voronoi_volume_A3": 16.0}, "guest_off_that_site_A": 0.54, "guest_to_neighbours_A": {"Rh": [2.38, 2.38, 2.71, 2.71, 2.96, 2.97]}, "guest_Voronoi_volume_A3": 16.9, "largest_move_of_the_host_A": 0.1, "guest_Bader_charge_e": -0.42, "segregation_energy_eV": -1.41}}, {"form": "interstitial, 0.7 Å from the plane", "such_places_per_nm2": 8.76, "r²SCAN": {"nearest_site_of_the_clean_cell_A": 1.5, "guest_to_neighbours_A": {"Rh": [2.29, 2.32, 2.32, 2.38, 2.46, 2.47, 2.77]}, "guest_Voronoi_volume_A3": 13.0, "largest_move_of_the_host_A": 1.25, "guest_Bader_charge_e": -0.44, "segregation_energy_eV": -1.25}}, {"form": "near a site of Rh, whose atom it has pushed into a hole, 1.5 Å from the plane", "such_places_per_nm2": 8.76, "r²SCAN": {"site_without_the_guest": {"neighbours": "10 Rh at a mean 2.64 Å", "Voronoi_volume_A3": 14.3}, "guest_off_that_site_A": 1.25, "guest_to_neighbours_A": {"Rh": [2.33, 2.34, 2.38, 2.4, 2.5]}, "guest_Voronoi_volume_A3": 15.2, "largest_move_of_the_host_but_for_the_pushed_atom_A": 1.14, "guest_Bader_charge_e": -0.43, "segregation_energy_eV": -1.15}}, {"form": "in place of Rh, 1.3 Å from the plane", "such_places_per_nm2": 8.76, "r²SCAN": {"site_without_the_guest": {"neighbours": "11 Rh at a mean 2.67 Å", "Voronoi_volume_A3": 14.2}, "guest_off_that_site_A": 1.02, "guest_to_neighbours_A": {"Rh": [2.33, 2.34, 2.41, 2.41, 2.43]}, "guest_Voronoi_volume_A3": 15.0, "largest_move_of_the_host_A": 0.19, "guest_Bader_charge_e": -0.41, "segregation_energy_eV": -0.94}}, {"form": "in place of Rh, 3.5 Å from the plane (the tightest site)", "such_places_per_nm2": 8.76, "r²SCAN": {"site_without_the_guest": {"neighbours": "12 Rh at a mean 2.68 Å", "Voronoi_volume_A3": 13.7}, "guest_off_that_site_A": 0.5, "guest_to_neighbours_A": {"Rh": [2.4, 2.4, 2.44, 2.45, 2.77, 2.79, 2.8, 2.83, 2.98]}, "guest_Voronoi_volume_A3": 14.3, "largest_move_of_the_host_A": 0.18, "guest_Bader_charge_e": -0.4, "segregation_energy_eV": -0.01}}], "lowest_form": {"segregation_energy_eV": {"r²SCAN": -1.62, "PBEsol": -1.55, "RPBE": -1.46}, "agreement": "The methods agree on the sign. In r²SCAN, PBEsol and RPBE the boundary binds the guest. They span 0.16 eV, or 10% of the largest."}, "cohesion": {"method": "The cell is parted at the weakest cut that was found for the clean boundary (others may be as weak) by 13 Å of vacuum, with a dipole correction, and relaxed. The change in the work of separation is the guest's energy on the faces less that in its lowest form at the boundary (Rice and Wang's measure), so a positive one strengthens it and a negative one embrittles it. This is ideal brittle parting, with no plasticity, and it matters only as far as the guest gathers there. r²SCAN relaxed 3 of the potential's forms on the faces.", "lab_check": "This sort passed its lab check, of the sign of a guest's effect on cohesion in metals. Most of those measurements are loose, and the size of the change is unchecked.", "with_the_guest_in_its_lowest_form_on_or_just_under_either_face": {"form": "added, 1.5 Å beyond the outermost plane of a face", "r²SCAN": {"guest_to_neighbours_A": {"Rh": [2.45, 2.46, 2.46]}, "largest_move_of_the_host_A": 0.09, "guest_Bader_charge_e": -0.46, "change_in_work_function_eV": 0.17, "segregation_energy_eV": -5.46}, "change_in_work_of_separation_eV_per_guest": {"r²SCAN": -3.84, "PBEsol": -3.81, "RPBE": -3.7}, "at_this_coverage": {"r²SCAN": {"J_m2": -0.67, "percent_of_the_clean_work": -16.3}}, "agreement": "The methods agree on the sign. In r²SCAN, PBEsol and RPBE it lowers the work of separation of the boundary. They span 0.14 eV, or 4% of the largest."}, "with_the_guest_left_where_that_cut_finds_it": {"form": "1.6 Å beyond the outermost plane of a face, with one Rh site left empty 2.9 Å away", "r²SCAN": {"site_without_the_guest": {"neighbours": "6 Rh at a mean 2.61 Å"}, "guest_off_that_site_A": 2.93, "guest_to_neighbours_A": {"Rh": [2.35, 2.36]}, "largest_move_of_the_host_A": 0.07, "guest_Bader_charge_e": -0.45, "change_in_work_function_eV": 0.33, "segregation_energy_eV": -5.29}, "change_in_work_of_separation_eV_per_guest": {"r²SCAN": -3.67, "PBEsol": -3.62, "RPBE": -3.65}, "at_this_coverage": {"r²SCAN": {"J_m2": -0.64, "percent_of_the_clean_work": -15.5}}, "agreement": "The methods agree on the sign. In r²SCAN, PBEsol and RPBE it lowers the work of this parting, which isn't the easiest. They span 0.05 eV, or 1% of the largest."}}, "structure": {"about": "The lowest form at the boundary, relaxed in r²SCAN, in Å, from the guest outwards. The boundary is normal to z.", "cell": [[7.601, 6.009, 0.0], [-7.601, 6.009, 0.0], [0.0, 0.0, 23.541]], "atoms": "Cl 0.00 0.00 0.00; Rh 0.65 0.65 2.14; Rh -1.40 -1.26 1.44; Rh -1.37 -0.56 -1.95; Rh -1.36 1.95 -0.62; Rh 0.60 -2.36 -1.36; Rh 0.58 1.27 -2.52; Rh 2.46 -0.52 -1.88; Rh 2.54 -1.24 1.43; Rh 0.59 3.00 0.99; Rh 2.50 1.93 -0.61; Rh -3.25 -0.02 -0.19; Rh 0.58 -3.12 0.99; Rh 0.59 -1.79 3.25; Rh -1.31 2.43 2.67; Rh 0.58 -1.13 -3.70; Rh -3.22 0.61 2.19; Rh 0.58 3.66 -1.38; Rh -1.31 0.03 3.89; Rh -3.24 -2.35 -1.36; Rh -3.24 1.27 -2.48; Rh 4.35 -0.02 -0.19; Rh 2.49 2.44 2.68; Rh -1.33 -4.15 -0.60; Rh -3.23 2.91 0.99; Rh -1.32 -2.95 -3.08; Rh -1.33 0.67 -4.31; Rh -1.33 3.08 -3.10; Rh -3.23 -3.10 0.99; Rh 2.49 0.02 3.89; Rh -1.32 -3.62 2.69; Rh 0.58 1.82 4.50; Rh 2.48 -2.93 -3.08; Rh -3.22 -1.80 3.27; Rh 4.38 0.61 2.18; Rh 2.47 0.66 -4.29; Rh 2.48 3.07 -3.10; Rh -3.23 -1.14 -3.72; Rh 2.48 -3.61 2.68; Rh 4.39 -2.35 -1.36; Rh 4.37 1.26 -2.46; Rh -1.34 4.85 1.38; Rh 0.58 4.22 3.27; Rh 0.57 -4.75 -2.45; Rh -5.11 -1.16 1.40; Rh -5.12 1.87 -0.61; Rh -5.13 -0.54 -1.88; Rh 0.57 2.46 -4.88; Rh 0.58 -0.59 5.66; Rh 4.39 -1.80 3.26; Rh -1.31 -2.38 5.09; Rh -3.21 1.83 4.52; Rh 4.37 -1.13 -3.71; Rh 0.58 -5.42 2.18; Rh -1.32 -1.76 -5.49; Rh 0.58 -3.56 -4.87; Rh 0.58 0.05 -6.12; Rh 2.48 -2.38 5.09; Rh 0.57 4.89 -3.71; Rh 0.58 -4.18 4.52; Rh 2.48 -1.75 -5.49; Rh -3.23 2.45 -4.88; Rh -1.32 3.62 5.09; Rh -5.12 0.02 3.90; Rh -1.32 1.22 6.29; Rh -3.22 -0.59 5.67; Rh 4.38 1.83 4.52; Rh 6.27 -0.54 -1.87; Rh -5.13 0.66 -4.30; Rh 2.48 3.62 5.10; Rh 2.48 1.22 6.29; Rh -3.22 0.06 -6.12; Rh 4.38 2.45 -4.87; Rh -7.02 -0.04 -0.18; Rh -1.32 1.85 -6.70; Rh -1.34 4.27 -5.49; Rh 4.38 -0.59 5.68; Rh 2.48 1.85 -6.69; Rh 6.28 0.02 3.90; Rh 4.38 0.06 -6.11; Rh 0.58 -2.98 6.91; Rh 0.58 3.03 6.91; Rh 6.27 0.66 -4.29; Rh 0.58 -2.37 -7.26; Rh -1.32 -1.19 7.49; Rh -5.12 -1.75 -5.49; Rh 0.58 5.42 5.67; Rh 2.48 -1.19 7.49; Rh -1.32 -4.16 -6.69; Rh -1.32 -4.79 6.29; Rh -1.32 -0.57 -7.89; Rh 0.58 0.61 8.06; Rh 0.57 3.63 -7.26; Rh -3.22 -2.98 6.91; Rh -5.12 1.22 6.29; Rh -3.22 3.03 6.91; Rh 2.48 -0.57 -7.89; Rh -3.22 -2.37 -7.27; Rh -5.13 1.84 -6.69; Rh 0.58 1.24 -8.52; Rh -3.22 0.61 8.06; Rh 4.38 -2.37 -7.27; Rh -1.32 4.82 7.49; Rh -1.32 2.42 8.69; Rh -5.12 -1.18 7.48; Rh -3.22 1.24 -8.52; Rh 4.38 0.61 8.06; Rh -7.03 0.05 -6.11; Rh 2.48 2.42 8.69; Rh -5.13 -0.57 -7.89; Rh -1.32 -3.59 8.69; Rh 0.58 -1.77 9.32; Rh 4.38 1.24 -8.52; Rh -1.32 -2.97 -9.11; Rh 0.58 -1.17 -9.61; Rh -1.32 3.04 -9.11; Rh 0.58 -5.40 8.06; Rh 2.48 -3.59 8.69; Rh 0.58 -4.76 -8.52; Rh 2.48 -2.97 -9.11; Rh 2.48 3.04 -9.11; Rh -1.32 0.03 9.90; Rh -3.22 -1.77 9.32; Rh 6.28 -0.57 -7.89; Rh -3.22 -1.17 -9.61; Rh 2.48 0.03 9.90; Rh 0.58 4.24 9.32; Rh 4.38 -1.77 9.32; Rh -1.32 0.62 -10.38; Rh 0.58 1.84 10.40; Rh 4.38 -1.17 -9.61; Rh 2.48 0.62 -10.38; Rh 0.58 4.84 -9.61; Rh -3.22 1.84 10.40; Rh 0.58 2.53 -10.79; Rh -5.12 0.03 9.90; Rh 0.58 -4.17 10.40; Rh 0.58 -3.48 -10.79; Rh 4.38 1.84 10.40; Rh -1.32 -2.38 11.18; Rh -3.22 2.53 -10.79; Rh -5.12 0.62 -10.38; Rh 0.58 -0.48 11.58; Rh 2.48 -2.38 11.18; Rh 6.28 0.02 9.90; Rh -1.32 3.63 11.18; Rh 4.38 2.53 -10.79; Rh 2.48 3.63 11.18; Rh -3.22 -0.48 11.58; Rh 6.28 0.62 -10.38; Rh 4.38 -0.48 11.58; Rh 0.58 5.53 11.58"}, "run_times": ["relaxations with the learned potential PET-MAD, which propose the guest's sites, 3 runs (108 to 152 atoms): 111 to 640 s each on 16 vCPUs (AMD EPYC).", "r²SCAN relaxation, 16 runs (108 to 153 atoms): 100 to 1,425 s each on 8 vCPUs (AMD EPYC, Intel Xeon).", "r²SCAN single point, with a search for lower electronic states, in the DFT code, 12 runs (108 to 153 atoms): 33 to 235 s each on one H200.", "r²SCAN single point, with a search for lower electronic states, in the DFT code (108 atoms): 35 s on one H100.", "PBEsol stresses of the perfect crystal, for its lattice, in the DFT code (1 atoms): 6 s on 16 vCPUs (AMD EPYC).", "PBEsol single point, with a search for lower electronic states, in the DFT code, 6 runs (108 to 153 atoms): 20 to 37 s each on one H200.", "RPBE stresses of the perfect crystal, for its lattice, in the DFT code (1 atoms): 5 s on 16 vCPUs (AMD EPYC).", "RPBE single point, with a search for lower electronic states, in the DFT code, 2 runs (108 to 152 atoms): 22 to 25 s each on one H100.", "RPBE single point, with a search for lower electronic states, in the DFT code, 5 runs (108 to 153 atoms): 19 to 41 s each on one H200.", "PBEsol single point, with a search for lower electronic states, in the DFT code (152 atoms): 25 s on one H100.", "r²SCAN relaxation (152 atoms): 291 s on 16 vCPUs (AMD EPYC).", "r²SCAN relaxation, 4 runs (152 to 153 atoms): 18 to 29 s each on one H200.", "r²SCAN single point, with a search for lower electronic states, in the DFT code (152 atoms): 3,318 s on 16 vCPUs (AMD EPYC)."]}